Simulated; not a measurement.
{"series": "Paramagnetic pairs with Hf on a site of Si in α-quartz SiO₂, at the charge 0", "what_changes": "its partner (a small v is a vacancy)", "about": "These values are gathered from the members' own records, and the series may have further members that aren't given here. A pair of members is compared in the methods that have both. The methods disagree on it if two put it in opposite orders, each by more than any stated margin, and it's otherwise too close to tell if one is within that margin. Signs are counted likewise. A percentage is null where the mean size is within the margin. Agreement between methods doesn't show that they're right.", "quantities": [{"quantity": "the principal hyperfine coupling of ¹⁷O, for the shell and along the axis where it's largest in HSE06, in MHz", "methods_and_checks": ["These are calculated by DFT in VASP, in HSE06, a dielectric-dependent PBE0, r²SCAN and PBEsol, all at HSE06's static structure, with no spin–orbit coupling. Even in the hybrids, a small isotropic part can be off by tens of per cent or more for that reason, as each record's tests on radicals show. Each cell has one k-point. For the same spin density a coupling goes as 1/S. Against measured couplings, HSE06's median error in size was 7% for nuclei other than transition-metal guests' own, which passed our check, and 39% for those, which missed it: d³ and d⁵ ions were too small, and the d⁷ and d⁸ ions of Co, Ni and Cu too large."], "members": [{"member": "Al_Si, S = 1/2", "HSE06": -248.0, "DD-PBE0": -294.0, "r²SCAN": -255.0, "PBEsol": -173.0}, {"member": "As_Si, S = 1/2", "note": "never the lowest charge", "HSE06": -202.0, "DD-PBE0": -216.0, "r²SCAN": -213.0, "PBEsol": -182.0}, {"member": "B_Si, S = 1/2", "HSE06": -237.0, "DD-PBE0": -266.0, "r²SCAN": -256.0, "PBEsol": -188.0}, {"member": "Cu_i, S = 1/2", "note": "the PAW file's error in its metal's a is large; never the lowest charge", "HSE06": -73.8, "DD-PBE0": -75.6, "r²SCAN": -81.8, "PBEsol": -70.9}, {"member": "F_O, S = 1/2", "note": "never the lowest charge", "HSE06": -102.0, "DD-PBE0": -104.0, "r²SCAN": -108.0, "PBEsol": -97.5}, {"member": "H_i, S = 1/2", "note": "never the lowest charge", "HSE06": -53.3, "DD-PBE0": -53.6, "r²SCAN": -60.2, "PBEsol": -54.3}, {"member": "Li_i, S = 1/2", "note": "never the lowest charge", "HSE06": -31.6, "DD-PBE0": -28.6, "r²SCAN": -39.9, "PBEsol": -38.0}, {"member": "Na_i, S = 1/2", "note": "never the lowest charge", "HSE06": -42.4, "DD-PBE0": -37.6, "r²SCAN": -49.8, "PBEsol": -51.8}, {"member": "P_Si, S = 1/2", "note": "never the lowest charge", "HSE06": -220.0, "DD-PBE0": -225.0, "r²SCAN": -228.0, "PBEsol": -213.0}], "agreement": {"margin": 1.0, "all methods": {"on_each_member's_sign": {"agree": 9, "disagree": 0}, "on_each_pair's_order": {"agree": 32, "disagree": 4}}, "DD-PBE0 against HSE06": {"on_each_member's_sign": {"agree": 9, "disagree": 0}, "on_each_pair's_order": {"agree": 36, "disagree": 0}, "mean_difference": -10.0, "mean_absolute_difference_as_percent_of_the_mean_size": 8.8, "mean_absolute_difference_in_changes_between_members_as_percent_of_their_mean_size": 17.3}, "r²SCAN against HSE06": {"on_each_member's_sign": {"agree": 9, "disagree": 0}, "on_each_pair's_order": {"agree": 35, "disagree": 0, "too_close_to_tell": 1}, "mean_difference": -9.07, "mean_absolute_difference_as_percent_of_the_mean_size": 6.7, "mean_absolute_difference_in_changes_between_members_as_percent_of_their_mean_size": 3.5}, "PBEsol against HSE06": {"on_each_member's_sign": {"agree": 9, "disagree": 0}, "on_each_pair's_order": {"agree": 32, "disagree": 4}, "mean_difference": 15.7, "mean_absolute_difference_as_percent_of_the_mean_size": 14.5, "mean_absolute_difference_in_changes_between_members_as_percent_of_their_mean_size": 28.8}}}, {"quantity": "the principal hyperfine coupling of ²⁹Si, for the shell and along the axis where it's largest in HSE06, in MHz", "methods_and_checks": ["These are calculated by DFT in VASP, in HSE06, a dielectric-dependent PBE0, r²SCAN and PBEsol, all at HSE06's static structure, with no spin–orbit coupling. Even in the hybrids, a small isotropic part can be off by tens of per cent or more for that reason, as each record's tests on radicals show. Each cell has one k-point. For the same spin density a coupling goes as 1/S. Against measured couplings, HSE06's median error in size was 7% for nuclei other than transition-metal guests' own, which passed our check, and 39% for those, which missed it: d³ and d⁵ ions were too small, and the d⁷ and d⁸ ions of Co, Ni and Cu too large."], "members": [{"member": "Al_Si, S = 1/2", "HSE06": 14.5, "DD-PBE0": 10.4, "r²SCAN": 17.0, "PBEsol": 15.1}, {"member": "As_Si, S = 1/2", "note": "never the lowest charge", "HSE06": -22.4, "DD-PBE0": -21.0, "r²SCAN": -22.7, "PBEsol": -24.3}, {"member": "B_Si, S = 1/2", "HSE06": 15.2, "DD-PBE0": 16.6, "r²SCAN": 15.9, "PBEsol": 12.5}, {"member": "Cu_i, S = 1/2", "note": "the PAW file's error in its metal's a is large; never the lowest charge", "HSE06": -7.9, "DD-PBE0": -7.36, "r²SCAN": -7.83, "PBEsol": -8.62}, {"member": "F_O, S = 1/2", "note": "never the lowest charge", "HSE06": -816.0, "DD-PBE0": -830.0, "r²SCAN": -827.0, "PBEsol": -785.0}, {"member": "H_i, S = 1/2", "note": "never the lowest charge", "HSE06": -7.79, "DD-PBE0": -6.96, "r²SCAN": -8.57, "PBEsol": -9.63}, {"member": "Li_i, S = 1/2", "note": "never the lowest charge", "HSE06": 2.36, "DD-PBE0": 1.46, "r²SCAN": 2.36, "PBEsol": 2.76}, {"member": "Na_i, S = 1/2", "note": "never the lowest charge", "HSE06": -9.17, "DD-PBE0": -6.61, "r²SCAN": -11.4, "PBEsol": -15.2}, {"member": "P_Si, S = 1/2", "note": "never the lowest charge", "HSE06": -41.1, "DD-PBE0": -37.8, "r²SCAN": -42.8, "PBEsol": -46.7}], "agreement": {"margin": 1.0, "all methods": {"on_each_member's_sign": {"agree": 9, "disagree": 0}, "on_each_pair's_order": {"agree": 32, "disagree": 1, "too_close_to_tell": 3}}, "DD-PBE0 against HSE06": {"on_each_member's_sign": {"agree": 9, "disagree": 0}, "on_each_pair's_order": {"agree": 32, "disagree": 0, "too_close_to_tell": 4}, "mean_difference": -0.997, "mean_absolute_difference_as_percent_of_the_mean_size": 3.1, "mean_absolute_difference_in_changes_between_members_as_percent_of_their_mean_size": 2.7}, "r²SCAN against HSE06": {"on_each_member's_sign": {"agree": 9, "disagree": 0}, "on_each_pair's_order": {"agree": 34, "disagree": 0, "too_close_to_tell": 2}, "mean_difference": -1.42, "mean_absolute_difference_as_percent_of_the_mean_size": 2.1, "mean_absolute_difference_in_changes_between_members_as_percent_of_their_mean_size": 1.9}, "PBEsol against HSE06": {"on_each_member's_sign": {"agree": 9, "disagree": 0}, "on_each_pair's_order": {"agree": 34, "disagree": 0, "too_close_to_tell": 2}, "mean_difference": 1.47, "mean_absolute_difference_as_percent_of_the_mean_size": 5.4, "mean_absolute_difference_in_changes_between_members_as_percent_of_their_mean_size": 4.9}}}]}